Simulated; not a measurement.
{"series": "Pairs of F on a site of O with a defect on a site of Be in wurtzite BeO, at the charge -1", "what_changes": "the partner", "about": "These values are gathered from the members' own records, and the series may have further members that aren't given here. A pair of members is compared in the methods that have both. The methods disagree on it if two put it in opposite orders, each by more than any stated margin, and it's otherwise too close to tell if one is within that margin. Signs are counted likewise. A percentage is null where the mean size is within the margin. Agreement between methods doesn't show that they're right.", "quantities": [{"quantity": "the relaxation volume with the Fermi level tied to the valence band's edge, in Å³", "methods_and_checks": ["Plane-wave PAW DFT, from supercells' stresses, with each method on its own lattice. Against measurements, and as a share of their mean size, HSE06 missed the volumes of 12 dopants in Si, Ge, GaAs and diamond by 20% on average, the pressure shifts of 16 levels in Si, Ge, GaAs and InP by 19%, and the traceless dipoles of 6 defects in Si and diamond by 26%, with every clear sign right. Most of those levels' shifts are largely the band's own. No other host was checked, and so no oxide or nitride."], "members": [{"member": "B on a site of Be", "HSE06": 10.7, "DD-r²SCAN": 10.4, "r²SCAN": 10.7}, {"member": "a vacancy of Be", "HSE06": 3.7, "DD-r²SCAN": 3.3, "r²SCAN": 3.3, "HSEsol": 3.3}], "agreement": {"margin": 0.7, "all methods": {"on_each_member's_sign": {"agree": 2, "disagree": 0}, "on_each_pair's_order": {"agree": 1, "disagree": 0}}, "DD-r²SCAN against HSE06": {"on_each_member's_sign": {"agree": 2, "disagree": 0}, "on_each_pair's_order": {"agree": 1, "disagree": 0}, "mean_difference": -0.35, "mean_absolute_difference_as_percent_of_the_mean_size": 4.9, "mean_absolute_difference_in_changes_between_members_as_percent_of_their_mean_size": 1.4}, "r²SCAN against HSE06": {"on_each_member's_sign": {"agree": 2, "disagree": 0}, "on_each_pair's_order": {"agree": 1, "disagree": 0}, "mean_difference": -0.2, "mean_absolute_difference_as_percent_of_the_mean_size": 2.8, "mean_absolute_difference_in_changes_between_members_as_percent_of_their_mean_size": 5.7}}}]}